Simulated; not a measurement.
{"series": "Ordered monolayers: R = undecyl; bare Au(111); 4.58 molecules per nm²", "what_changes": "the head", "about": "These values are gathered from the members' own records, and the series may have further members that aren't given here. A pair of members is compared in the methods that have both. The methods disagree on it if two put it in opposite orders, each by more than any stated margin, and it's otherwise too close to tell if one is within that margin. Signs are counted likewise. A percentage is null where the mean size is within the margin. Agreement between methods doesn't show that they're right.", "quantities": [{"quantity": "the energy of the equation, per molecule, in eV", "methods_and_checks": ["Plane-wave PAW DFT in VASP 6.6.1, at 0 K with no vibrations. rev-vdW-DF2 relaxed the structures, and r²SCAN+rVV10, optB88-vdW and BEEF-vdW are single points on those. These calculations missed our marks against measured monolayers, as their changes of work function are off by 69 to 87%, mostly too negative, and their energies are unchecked. A second, harder search of 55 random layers found a packing over 0.1 eV lower for 3 of them, by up to 0.3 eV (16%). It moved their changes of work function, which depend strongly on the packing, by about 0.14 eV (12%) on average, and by up to 1.6 eV."], "members": [{"member": "R–COOH → RCOO* + ½ H₂", "rev-vdW-DF2": -0.59, "r²SCAN+rVV10": -0.66, "optB88-vdW": -1.04, "BEEF-vdW": -0.19}, {"member": "R–PO(OH)₂ → RPO₃H* + ½ H₂", "rev-vdW-DF2": -1.29, "r²SCAN+rVV10": -1.46, "optB88-vdW": -1.79, "BEEF-vdW": -0.64}, {"member": "R–SH → RS* + ½ H₂", "rev-vdW-DF2": -1.43, "r²SCAN+rVV10": -1.51, "optB88-vdW": -1.78, "BEEF-vdW": -0.79}], "agreement": {"margin": 0.1, "all methods": {"on_each_member's_sign": {"agree": 3, "disagree": 0}, "on_each_pair's_order": {"agree": 2, "disagree": 0, "too_close_to_tell": 1}}, "r²SCAN+rVV10 against rev-vdW-DF2": {"on_each_member's_sign": {"agree": 3, "disagree": 0}, "on_each_pair's_order": {"agree": 2, "disagree": 0, "too_close_to_tell": 1}, "mean_difference": -0.107, "mean_absolute_difference_as_percent_of_the_mean_size": 9.7, "mean_absolute_difference_in_changes_between_members_as_percent_of_their_mean_size": 11.9}, "optB88-vdW against rev-vdW-DF2": {"on_each_member's_sign": {"agree": 3, "disagree": 0}, "on_each_pair's_order": {"agree": 2, "disagree": 0, "too_close_to_tell": 1}, "mean_difference": -0.433, "mean_absolute_difference_as_percent_of_the_mean_size": 39.3, "mean_absolute_difference_in_changes_between_members_as_percent_of_their_mean_size": 17.9}, "BEEF-vdW against rev-vdW-DF2": {"on_each_member's_sign": {"agree": 3, "disagree": 0}, "on_each_pair's_order": {"agree": 3, "disagree": 0}, "mean_difference": 0.563, "mean_absolute_difference_as_percent_of_the_mean_size": 51.1, "mean_absolute_difference_in_changes_between_members_as_percent_of_their_mean_size": 29.8}}}, {"quantity": "the change of work function, in eV", "methods_and_checks": ["Plane-wave PAW DFT in VASP 6.6.1, at 0 K with no vibrations. rev-vdW-DF2 relaxed the structures, and r²SCAN+rVV10, optB88-vdW and BEEF-vdW are single points on those. These calculations missed our marks against measured monolayers, as their changes of work function are off by 69 to 87%, mostly too negative, and their energies are unchecked. A second, harder search of 55 random layers found a packing over 0.1 eV lower for 3 of them, by up to 0.3 eV (16%). It moved their changes of work function, which depend strongly on the packing, by about 0.14 eV (12%) on average, and by up to 1.6 eV."], "members": [{"member": "R–COOH → RCOO* + ½ H₂", "rev-vdW-DF2": -0.82, "r²SCAN+rVV10": -0.68, "optB88-vdW": -0.76, "BEEF-vdW": -0.54}, {"member": "R–PO(OH)₂ → RPO₃H* + ½ H₂", "rev-vdW-DF2": -1.13, "r²SCAN+rVV10": -0.96, "optB88-vdW": -1.08, "BEEF-vdW": -0.87}, {"member": "R–SH → RS* + ½ H₂", "rev-vdW-DF2": -1.5, "r²SCAN+rVV10": -1.4, "optB88-vdW": -1.46, "BEEF-vdW": -1.28}], "agreement": {"margin": 0.3, "all methods": {"on_each_member's_sign": {"agree": 3, "disagree": 0}, "on_each_pair's_order": {"agree": 2, "disagree": 0, "too_close_to_tell": 1}}, "r²SCAN+rVV10 against rev-vdW-DF2": {"on_each_member's_sign": {"agree": 3, "disagree": 0}, "on_each_pair's_order": {"agree": 2, "disagree": 0, "too_close_to_tell": 1}, "mean_difference": 0.137, "mean_absolute_difference_as_percent_of_the_mean_size": 11.9, "mean_absolute_difference_in_changes_between_members_as_percent_of_their_mean_size": 10.3}, "optB88-vdW against rev-vdW-DF2": {"on_each_member's_sign": {"agree": 3, "disagree": 0}, "on_each_pair's_order": {"agree": 3, "disagree": 0}, "mean_difference": 0.05, "mean_absolute_difference_as_percent_of_the_mean_size": 4.3, "mean_absolute_difference_in_changes_between_members_as_percent_of_their_mean_size": 2.9}, "BEEF-vdW against rev-vdW-DF2": {"on_each_member's_sign": {"agree": 3, "disagree": 0}, "on_each_pair's_order": {"agree": 3, "disagree": 0}, "mean_difference": 0.253, "mean_absolute_difference_as_percent_of_the_mean_size": 22.0, "mean_absolute_difference_in_changes_between_members_as_percent_of_their_mean_size": 8.8}}}]}